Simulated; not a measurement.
{"formula": "Zr4VGa3", "space_group": "I4/mcm", "property": "orbital make-up of the electronic states", "method": {"name": "r²SCAN, with Löwdin's projections of the states", "program": "our DFT code", "known_error": "In our tests on 61 crystals, our DFT code and VASP agreed within 0.05 eV on a centre and 1 point on a share nine times in ten, but another choice of orbitals often changes a share by 10 to 60% of itself, and typically moves a centre by 0.1 eV, or by 0.3 for an early metal's d and 0.7 for a metal's p."}, "notes": ["Our DFT code projects the states on free atoms' orbitals, made orthogonal by Löwdin's method, and our own script averages over energy, so counts and shares are approximate.", "A shell's centre is the mean energy of the middle 80% of its filled states, over all its element's atoms, and its marks are the means around their 10% and 90% points. Its count includes its share of the bonds, so a formally empty shell has one too.", "Energies are from the Fermi level, and states are counted down to −17 eV. A shell may have gaps between its marks, so its centre is a mean and needn't be a level. Weight in a distant band can pull a mark far out, and the centre too.", "Densities of states are of both spins, and are converged to about 5%, except beside narrow peaks and in dips. Those at the Fermi level are averaged over about 0.1 eV, so beside a steep edge they take in its tail.", "The rest of the states lies in shells that aren't named, such as most elements' outer s, or in no orbital, as between the atoms. Most metals' empty p shells aren't projected on, so their neighbours' counts and shares take in part of that weight.", "The remaining notes are on the crystal's structure and ground state.", "r²SCAN can give a metal moments that are too large, or that the real one lacks, and can choose the wrong order."], "caution": "The crystal's structure or ground state is in some doubt; see the notes after the results.", "structure": {"cell": {"a": 10.672, "c": 5.318}, "sites": [["Zr", "16k", 0.0825, 0.2213, 0], ["V", "4b", 0, 0.5, 0.25], ["Ga", "4a", 0, 0, 0.25], ["Ga", "8h", 0.1535, 0.6535, 0]], "relaxed_in": "r²SCAN", "starting_structure": "a guess, made by putting other elements into another crystal's structure, and relaxing or resizing it with learned potentials"}, "values": {"filled_shells": {"Zr 4d": {"electrons_per_atom": 3.0, "centre_eV": -1.58, "lower_mark_eV": -4.8, "upper_mark_eV": -0.3}, "V 3d": {"electrons_per_atom": 3.8, "centre_eV": -1.18, "lower_mark_eV": -2.7, "upper_mark_eV": -0.3}, "Ga 4s": {"electrons_per_atom": 1.1, "centre_eV": -6.55, "lower_mark_eV": -8.0, "upper_mark_eV": -3.5}, "Ga 4p": {"electrons_per_atom": 2.5, "centre_eV": -2.1, "lower_mark_eV": -4.6, "upper_mark_eV": -0.7}}, "states_at_the_fermi_level_per_eV_per_atom": 0.55, "mean_states_per_eV_per_atom_in_ranges_from_the_fermi_level": {"−1.5 to 0 eV": 1.07, "−0.3 to 0 eV": 0.69, "0 to 0.3 eV": 0.61, "0 to 1.5 eV": 0.67}, "shares_at_the_fermi_level_percent": {"Zr 4d": 68, "V 3d": 13, "Ga 4p": 12, "Ga 4s": 1, "the rest": 6}, "states_at_the_fermi_level_per_eV_per_atom_of_its_element": {"Zr 4d": 0.75, "V 3d": 0.58, "Ga 4s": 0.011, "Ga 4p": 0.18}}, "ground_state": {"method": "r²SCAN", "program": "our DFT code", "energy_above_hull_meV_per_atom": 23, "magnetic_order": "ferrimagnetic"}, "notes_on_the_results": {"notes": ["Within 1.5 eV of the Fermi level the density of states, per eV and atom and averaged over about 0.1 eV, is highest (1.51) at −1.35 eV. It stays above half of that from −1.88 to −0.23 eV, which reaches beyond those 1.5 eV. Within 1.5 eV of the Fermi level it is lowest (0.55) at the Fermi level.", "The remaining notes are on the crystal's structure and ground state.", "In its magnetic order, a distortion shifts atoms by up to 0.03 Å, which is averaged out in the structure that is given."]}, "run_times": {"this_property": ["Our DFT code, r²SCAN single point with density of states (32 atoms, 147 k-points, 845-point k-mesh for the density of states, spin-polarised): 9.7 min on 16 vCPUs (AMD EPYC)."]}}